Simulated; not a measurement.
{"formula": "K4PtP2S8", "space_group": "P-1", "property": "Bader charges", "method": {"name": "r²SCAN+rVV10, with Bader's analysis of the density", "program": "our DFT code", "known_error": "In our tests on over 100 crystals, our DFT code's and VASP's mean charges of an element differed by 0.01 e in the median, and by about 0.3 e at most, in perchlorates, where our DFT code's match a calculation with all the electrons."}, "notes": ["Sites are numbered by element in the order of the structure's list, and are given only where an element's atoms differ by 0.05 e or more.", "A Bader charge is not an oxidation state: in a salt it's usually smaller, and in an alloy it also counts how the atoms share the space.", "Our own script averages the atoms' charges, and gives any maximum of the density on a bond between two like atoms of a non-metal or metalloid to those atoms.", "The values leave out spin–orbit coupling.", "The remaining notes are on the crystal's structure and ground state.", "The gap in r²SCAN+rVV10 is typically 20 to 30% too narrow, by our tests."], "values": {"mean_charges_e": {"K": 0.83, "Pt": 0.22, "P": 1.58, "S": -0.84}, "charges_of_unlike_sites_e": {"S1": -0.67, "S2": -1.05, "S3": -0.96, "S4": -0.67}, "mean_basin_volumes_Å3": {"K": 21.3, "Pt": 22.2, "P": 10.5, "S": 31.6}}, "structure": {"cell": {"a": 6.313, "b": 6.849, "c": 8.941, "alpha": 88.36, "beta": 82.43, "gamma": 84.55}, "sites": [["K", "2i", 0.2486, 0.7849, 0.5294], ["K", "2i", 0.2877, 0.3324, 0.1406], ["Pt", "1a", 0, 0, 0], ["P", "2i", 0.1762, 0.2707, 0.7352], ["S", "2i", 0.1355, 0.8064, 0.1915], ["S", "2i", 0.2446, 0.2618, 0.5084], ["S", "2i", 0.2263, 0.5285, 0.8192], ["S", "2i", 0.3268, 0.0357, 0.8488]], "relaxed_in": "r²SCAN+rVV10", "starting_structure": "a guess, made by putting other elements into another crystal's structure, and relaxing or resizing it with learned potentials"}, "ground_state": {"method": "r²SCAN+rVV10", "program": "our DFT code", "energy_above_hull_meV_per_atom": 0, "magnetic_order": "none"}, "run_times": {"this_property": ["Our DFT code, r²SCAN+rVV10 single point with Bader charges (15 atoms, 108 k-points): 17 s on 16 vCPUs (Intel Xeon)."]}}